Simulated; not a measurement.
{"formula": "CuMnS4", "space_group": "P2_1/c", "property": "magnetocrystalline anisotropy and orbital moments", "method": {"name": "r²SCAN with spin–orbit coupling, in the projected form, by second variation, summed by tetrahedra, without the spins' canting", "program": "dft", "known_error": "On 20 ferromagnetic metals in our tests, given their measured structures and orders, it had the measured easy direction for 16 and the anisotropy constant within a factor of two for 10, but another order can reverse its sign. r²SCAN has no unique form for spins that can tilt. On 60 random magnets with small cells, in the DFT code but with smearing, older PAW data and coarser k-meshes, the spin–orbit part in its multicollinear form, which we trust less, differed from the projected form's by a median of 21%, and had the other sign for 6."}, "notes": ["These values belong to the calculated collinear order, which may well not be the real one, and another order would have others.", "The anisotropy field is 2K/M, the magnetic hardness is √(K/μ₀M²), and the bound on the energy product is for a coercivity as large as that field.", "The anisotropy is for 0 K, and includes the dipolar energy. We haven't tested the orbital moments against measurements.", "An element's sites are numbered as they come in the structure.", "The remaining notes are on the crystal's structure and ground state.", "Without a U, r²SCAN can turn an insulating sulfide or selenide with moments into a metal, as r²SCAN did GaV₄S₈ in our tests, though most such metals had no gap in HSE06 either.", "r²SCAN can give a metal moments that are too large, or that the real one lacks, and can choose the wrong order."], "values": {"anisotropy_constant_MJ_per_m3": 0.016, "anisotropy_energy_meV_per_magnetic_atom": 0.01, "easy_axis": "[0.07 0 1]", "hard_axis": "[1 0 −0.07]", "direction_is_clear_of_the_k_point_error": true, "anisotropy_field_T": 0.085, "magnetic_hardness_parameter": 0.3, "bound_on_the_energy_product_kJ_per_m3": 26, "spin_magnetisation_T": 0.47, "orbital_moments_μB": {"spins along [0.07 0 1]": {"Cu": 0.017, "Mn": 0.004}, "spins along b": {"Cu": 0.016, "Mn": 0.004}}}, "structure": {"cell": {"a": 5.876, "b": 5.91, "c": 5.925, "beta": 90.3}, "sites": [["Cu", "2a", 0, 0, 0], ["Mn", "2d", 0.5, 0, 0.5], ["S", "4e", 0.0968, 0.1025, 0.3985], ["S", "4e", 0.3929, 0.5981, 0.4025]], "relaxed_in": "r²SCAN", "starting_structure": "a guess, made by putting other elements into another crystal's structure, and relaxing or resizing it with learned potentials"}, "ground_state": {"method": "r²SCAN", "program": "dft", "energy_above_hull_meV_per_atom": 59, "magnetic_order": "ferromagnetic"}, "notes_on_the_results": {"notes": ["Spin–orbit coupling is added to the collinear state by second variation. In r²SCAN the spin moments within atomic spheres are Cu −0.16, Mn 4.11, S1 −0.03 μB.", "The easiest direction is [0.07 0 1]. Spins along b cost 0.0102 meV per magnetic atom more, and along [1 0 −0.07], the hardest, 0.1032. The barrier between the first two is K = 0.0159 MJ/m³, to within about 0.0036 from the k-points and how they are summed.", "In meV per magnetic atom, the energy along b less that along [0.07 0 1] is made of +0.0098 from spin–orbit coupling in second variation with smearing, +0.0004 from removing the smearing and +0.0000 from the dipolar fields between the atoms (without a sample's shape). Half the change in each element's spin–orbit energy is Cu +0.0025, Mn +0.0074, S +0.0000. That splits what two elements cause together equally between them, and would add up to the first part if second order were exact.", "Orbital moments are means over a site's atoms, projected on orthogonalised (Löwdin) atomic orbitals, in second variation, and positive where parallel to the atom's spin.", "The dipolar part is summed over the spin density of the run without spin–orbit coupling. It leaves out each atom's field on itself, taking an atom to be all the points that lie nearest to it. With touching spheres as the atoms, it would be +0.0002 meV per magnetic atom, in place of +0.0000.", "In its projected form, r²SCAN sees the spin density only along the direction that is being tested, so a tilt of the spins away from that direction has no exchange field. Symmetry lets the spins cant when they lie along some of these directions. The projected form leaves out the energy of that canting, which can exceed the whole anisotropy, and reverse its sign.", "The finest k-mesh has 1,792 points. The directions' energies are summed on it by tetrahedra, which have no smearing but converge more slowly with the k-mesh. The density, the spin and orbital moments and the elements' shares have a Gaussian smearing of 0.1 eV. The PAW data and the cutoff, of 528 eV, are the defaults of the DFT code."]}, "run_times": {"this_property": ["r²SCAN single point (12 atoms, 224 k-points, spin-polarised): 97 s on 8 vCPUs (Intel Xeon).", "NumPy and SciPy, dipolar sum over the spin density: 12 s on 8 vCPUs (Intel Xeon).", "r²SCAN single point with force-theorem magnetic anisotropy, continued from the converged state (12 atoms, 224 k-points, 1,792-point k-mesh for the non-self-consistent bands, spin-polarised): 19 min on 8 vCPUs (Intel Xeon).", "Together these used 2.7 vCPU-hours."]}}